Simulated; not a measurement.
{"formula": "Cs3GdV2O8", "space_group": "P-3m1", "property": "band gap", "method": {"name": "HSE06, without phonons or spin–orbit coupling", "program": "dft", "known_error": "In our tests on 35 oxides of early transition metals to which it gave over 4 eV, HSE06's gap was always wider than the measured one, mostly an edge of absorption, by 1.0 eV on average."}, "notes": ["The least direct gap is taken within one spin.", "HSE06's band edges were sought on its k-mesh, at points where the ground state's bands lie at or near their edges, and where its own levels pointed to a narrower gap. So a place that symmetry doesn't fix is usually taken from those bands, and is only rough.", "HSE06 with spin–orbit coupling isn't set up here for magnets.", "Coordinates of k are in the reciprocal axes of the conventional cell.", "The remaining notes are on the crystal's structure and ground state.", "r²SCAN can choose the wrong magnetic order, or give one to a crystal that really has none."], "caution": "The crystal's structure or ground state is in some doubt; see the notes after the results.", "structure": {"cell": {"a": 6.135, "c": 8.337}, "sites": [["Cs", "1a", 0, 0, 0], ["Cs", "2d", "1/3", "2/3", 0.2731], ["Gd", "1b", 0, 0, 0.5], ["V", "2d", "1/3", "2/3", 0.7242], ["O", "2d", "1/3", "2/3", 0.9229], ["O", "6i", 0.1784, 0.8216, 0.6578]], "relaxed_in": "r²SCAN", "starting_structure": "a guess, made by putting other elements into another crystal's structure, and relaxing or resizing it with learned potentials"}, "values": {"band_gap_eV": 4.88, "gap_type": "indirect", "valence_top_at": "K", "conduction_bottom_at": "Γ", "least_direct_gap_eV": 5.02, "least_direct_gap_at": "near k = (0, 0, 0.17)", "band_gap_with_spin_orbit_eV": null}, "ground_state": {"method": "r²SCAN", "program": "dft", "energy_above_hull_meV_per_atom": 0, "band_gap_eV": 3.69, "magnetic_order": "ferromagnetic", "kind_of_order_is_decided_in_this_method": false}, "notes_on_the_results": {"notes": ["Both edges belong to the majority spin.", "The remaining notes are on the crystal's structure and ground state.", "The magnetic order is undecided, since the lowest states are too close to rank with confidence.", "The gap depends on the order: in r²SCAN and on the same k-points, another state, with opposed spins and no net moment, has a gap that is 0.10 eV wider."]}, "run_times": {"this_property": ["HSE06 single point with band energies (14 atoms, 18 k-points, bands at 4 k-points, spin-polarised): 20 s on 16 vCPUs (AMD EPYC)."]}}